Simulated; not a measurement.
{"formula": "Ti3RhAl2N", "space_group": "Fd-3m", "property": "Bader charges", "method": {"name": "r²SCAN, with Bader's analysis of the density", "program": "our DFT code", "known_error": "In our tests on over 100 crystals, our DFT code's and VASP's mean charges of an element differed by 0.01 e in the median, and by about 0.3 e at most, in perchlorates, where our DFT code's match a calculation with all the electrons."}, "notes": ["A Bader charge is not an oxidation state: in a salt it's usually smaller, and in an alloy it also counts how the atoms share the space.", "Our own script averages the atoms' charges, and gives any maximum of the density on a bond between two like atoms of a non-metal or metalloid to those atoms.", "Electrons between the atoms, as in an electride, count as an atom's unless the density has a maximum there."], "structure": {"origin_choice": 2, "cell": {"a": 11.47}, "sites": [["Ti", "48f", 0.442, 0.125, 0.125], ["Rh", "16c", 0, 0, 0], ["Al", "32e", 0.2094, 0.2094, 0.2094], ["N", "16d", 0.5, 0.5, 0.5]], "relaxed_in": "r²SCAN", "starting_structure": "a guess, made by putting other elements into another crystal's structure, and relaxing or resizing it with learned potentials"}, "values": {"mean_charges_e": {"Ti": 1.31, "Rh": -3.82, "Al": 0.89, "N": -1.91}, "mean_basin_volumes_Å3": {"Ti": 10.7, "Rh": 29.5, "Al": 10.3, "N": 12.0}}, "ground_state": {"method": "r²SCAN", "program": "our DFT code", "energy_above_hull_meV_per_atom": 0, "magnetic_order": "none"}, "run_times": {"this_property": ["Our DFT code, r²SCAN single point with Bader charges (28 atoms, 6×6×6 k-mesh): 93 s on 4 vCPUs (Intel Xeon)."]}}